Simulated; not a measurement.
{"formula": "Mg2Pt8Sb", "space_group": "P4/mmm", "property": "plasma frequency and Fermi velocity", "method": {"name": "r²SCAN", "program": "The DFT code and BoltzTraP2 26.3.1", "known_error": "In our tests on 28 metals, its plasma frequencies missed the measured ones by 13% in the median and were mostly too high, most of all in the magnets Fe and FeSn, at 1.7 and 2.6 times the measured."}, "notes": ["BoltzTraP2 interpolated the bands from 702 irreducible k-points. The sums over the Fermi surface are at 300 K, without spin–orbit coupling. The plasma frequency is Drude's, unscreened. All electrons are taken to have one mean free path λ, which isn't calculated. Correlations that make electrons heavier are left out."], "values": {"plasma_frequency_eV": 4.49, "rms_fermi_velocity_1e5_m_per_s": 4.28, "resistivity_times_mean_free_path_1e-16_ohm_m2": 11.9, "lowest_plasma_frequency_eV": 3.86, "highest_plasma_frequency_eV": 4.78, "resistivity_times_mean_free_path_along_best_axis_1e-16_ohm_m2": 10.5, "resistivity_times_mean_free_path_along_worst_axis_1e-16_ohm_m2": 16.5}, "structure": {"cell": {"a": 3.938, "c": 11.566}, "sites": [["Mg", "2g", 0, 0, 0.3291], ["Pt", "2e", 0, 0.5, 0.5], ["Pt", "2h", 0.5, 0.5, 0.3314], ["Pt", "4i", 0, 0.5, 0.1602], ["Sb", "1c", 0.5, 0.5, 0]], "relaxed_in": "r²SCAN", "starting_structure": "a guess, made by putting other elements into another crystal's structure, and relaxing or resizing it with learned potentials"}, "ground_state": {"method": "r²SCAN", "program": "dft", "energy_above_hull_meV_per_atom": 4, "magnetic_order": "none"}, "notes_on_the_results": {"notes": ["The plasma frequency is 4.78 eV in the ab plane and 3.86 along c, with a root mean square of 4.49. On their own k-mesh, these sums have 0.69 states per eV and atom at the Fermi level.", "The resistivity times λ is 10.5 × 10⁻¹⁶ Ω m² in the ab plane and 16.5 along c, with a harmonic mean of 11.9."]}, "run_times": {"this_property": ["r²SCAN single point with band energies (11 atoms, 256 k-points, bands at 56 k-points): 25 s on 4 vCPUs (AMD EPYC).", "r²SCAN single point with band energies, 6 runs (11 atoms, 256 k-points): from 11 s (bands at 126 k-points) to 24 s (bands at 702 k-points) on 16 vCPUs (AMD EPYC), summing to 1.9 min.", "BoltzTraP2, band interpolation and Boltzmann transport, 4 runs (11 atoms, 8 bands): from 5 s (56 irreducible k-points) to 11 s (702 irreducible k-points) on 4 vCPUs (AMD EPYC), summing to 30 s.", "Together these used 33 vCPU-minutes."]}}